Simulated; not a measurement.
{"formula": "NiHf2S4", "space_group": "Cm", "property": "spontaneous polarisation and its reversal", "method": {"name": "r²SCAN, with a search for a non-polar structure from which the Berry phase could be followed, at 0 K", "program": "The DFT code, with our own scripts for that search", "known_error": "In our tests on eight crystals a second program repeated the reference's energy within about 4 meV per atom, but those references all had sound paths to their crystals, and lay less than 200 meV per atom above them."}, "notes": ["The reference was relaxed with its symmetry held, and is given with its own axes, origin and order of sites.", "References were sought only in the crystal's primitive cell. An antipolar order that needs a larger cell wasn't tried, and could lie far lower, even below the crystal.", "The values leave out spin–orbit coupling."], "caution": "Some of these results are doubtful; see the notes after them.", "values": {"spontaneous_polarisation_μC_per_cm2": null, "switching_barrier_upper_bound_meV_per_atom": null, "polar_well_depth_upper_bound_meV_per_atom": null, "ideal_switching_field_upper_bound_MV_per_cm": null, "reference_energy_above_the_crystal_meV_per_atom": 183, "reference_structure": {"space_group": "C2/m", "cell": {"a": 13.072, "b": 3.625, "c": 6.601, "beta": 117.03}, "sites": [["Ni", "2a", 0, 0, 0], ["Hf", "4i", 0.2731, 0, 0.784], ["S", "4i", 0.13, 0, 0.3366], ["S", "4i", 0.3642, 0, 0.2061]]}}, "structure": {"cell": {"a": 13.202, "b": 3.657, "c": 6.251, "beta": 118.33}, "sites": [["Ni", "2a", 0, 0, 0], ["Hf", "2a", 0.1776, 0, 0.5025], ["Hf", "2a", 0.6718, 0, 0.0093], ["S", "2a", 0.0508, 0, 0.7089], ["S", "2a", 0.3012, 0, 0.2972], ["S", "2a", 0.5464, 0, 0.2173], ["S", "2a", 0.8017, 0, 0.798]], "relaxed_in": "r²SCAN", "starting_structure": "a guess, made by putting other elements into another crystal's structure, and relaxing or resizing it with learned potentials"}, "ground_state": {"method": "r²SCAN", "program": "dft", "energy_above_hull_meV_per_atom": 13, "magnetic_order": "none"}, "notes_on_the_results": {"notes": ["No polarisation or barrier is given. The reference is a non-polar structure halfway to the reversed crystal, but it has no gap, or one under 0.15 eV, in r²SCAN (whose gaps are usually too narrow). Each atom is taken straight to a nearby place of its kind in the reversed copy, so routes on which a group turns far, and most on which layers slide, aren't tried.", "With no path to it, a reference this high says little of how firmly the crystal is polar, and no depth is given for the polar well.", "The search went on to far references, which take a large shear, or a shift of over 1.2 Å for some atom or 0.56 Å as a root mean square. Their paths' values are printed only for comparison, since a real crystal may well not switch by so long a route.", "A far one, in space group P-1, lies 259 meV per atom above the crystal. Its unrelaxed path's barrier is 1054 meV per atom, and it carries 175 μC/cm².", "The remaining notes are on the crystal's structure and ground state.", "In r²SCAN, a gap as narrow as this crystal's is often half the real one, or less."]}, "run_times": {"this_property": ["r²SCAN relaxation, 8 runs (7 atoms): from 9 s (288 k-points, 5 steps) to 27 s (800 k-points, 5 steps) on 16 vCPUs, summing to 2.6 min.", "r²SCAN relaxation, 3 runs (7 atoms, 135 k-points): from 12 s (2 steps) to 1.9 min (23 steps) on 4 vCPUs, summing to 2.5 min.", "r²SCAN single point (7 atoms, 288 k-points): 18 s on 4 vCPUs (Intel Xeon).", "r²SCAN single point with band energies, 3 runs (7 atoms): from 12 s (200 k-points, bands at 242 k-points) to 32 s (200 k-points, bands at 1,587 k-points) on 16 vCPUs (Intel Xeon), summing to 56 s.", "r²SCAN single point with band energies, 3 runs (7 atoms): from 10 s (200 k-points, bands at 27 k-points) to 13 s (160 k-points, bands at 30 k-points) on 4 vCPUs (AMD EPYC), summing to 36 s.", "The learned potential PET-OMat, screening of polarisation-switching paths (7 atoms, 2 paths): 13 s on 4 vCPUs (AMD EPYC).", "r²SCAN single point with Berry-phase polarisation, 9 runs (7 atoms, 600 k-points): 16 to 33 s each on 16 vCPUs, summing to 3.2 min.", "r²SCAN single point with Berry-phase polarisation (7 atoms, 600 k-points): 36 s on 4 vCPUs (AMD EPYC).", "Together these used 2.1 vCPU-hours."]}}